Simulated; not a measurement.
{"title": "Ordered monolayers of R–COOH (R = phenyl) on bare tetragonal W₂N(001), of the β-Mo₂N type, with an N-rich top layer", "method": "Plane-wave PAW DFT in VASP 6.6.1, at 0 K with no vibrations. rev-vdW-DF2 relaxed the structures, and r²SCAN+rVV10, optB88-vdW and BEEF-vdW are single points on those. The three vdW-DFs use VASP's recommended PAW datasets at 500 eV, and r²SCAN+rVV10 harder ones at 600 eV. The single points have real-space projectors, a dipole correction and on a metal a finer mesh of k-points than the relaxations. Smearing is Gaussian, of 0.15 eV on a metal and otherwise 0.03, and energies are extrapolated to none. At each density, rigid molecules with extended chains were packed from random starts, the learned potential PET-MAD-S with D3 relaxed and varied the best of those, and DFT relaxed the lowest few. The free molecule is the lowest of up to four conformers, with its chain extended. A second search on the potential began from the lowest arrangements of the heads and their protons that it had found with ethyl tails. A further search started with a ring lying flat on the face, and kept only layers whose every molecule is bound to it.", "known_errors": "This kind of calculation missed our marks against measured monolayers, each of which was compared at its measured density, or else at the one with the lowest energy per molecule. For 33 layers the change of work function was off by 0.5 to 0.6 eV (69 to 87%, by the functional), mostly too negative, which is about as poor as guessing one value. Only 8 of those were measured from a clean face, and there rev-vdW-DF2 was off by 0.4 eV (56%). The tilts of 22 were off by 23° (109%), mostly too large. The thicknesses of 13 were off by 18%, and the densities of 18 by 19%, both mostly too small. The energies are unchecked. A second, harder search of 55 random layers found a packing over 0.1 eV lower for 3 of them, by up to 0.3 eV (16%). It moved their changes of work function, which depend strongly on the packing, by about 0.14 eV (12%) on average, and by up to 1.6 eV. Finer k-points moved 16 layers' energies by at most 0.02 eV (0.3% on average). The layer is a perfect crystal with at most three molecules in its cell, on a flat face. So small a cell can space the heads unevenly, which overstates a layer's crowding. A real layer has disordered chains, domains and pinholes, and may rebuild the face, as thiolates do on Cu, Ag and Au by binding adatoms. The search started from the stated form of the head, with acidic protons free to move, so another form may be lower. No barrier to forming the layer, or to its falling apart, was calculated. The energies leave out the entropy that a gas loses on binding, and any solvent, so they don't by themselves say which density forms. ", "face": {"name": "bare tetragonal W₂N(001), of the β-Mo₂N type, with an N-rich top layer", "made": "The slab was cut from the bulk crystal, with 4 atomic layers. The lowest 2 are held at the bulk's places. A wide search with a learned potential then found this form, in which the second layer's N have moved up into the top one. In rev-vdW-DF2, in our DFT code and a larger cell, it's 2.9 eV per nm² lower than the relaxed cut. It keeps the lattice constants of r²SCAN+rVV10, and was relaxed again in each layer's own cell.", "caveat": "This ordered crystal is a model of the cubic phase, whose N atoms are disordered. In r²SCAN+rVV10 this slab can have weak magnetic moments, which may be an artefact of the functional. The values here are with no spin. A layer may bind the face as it was cut so much more strongly as to undo this form, which the search didn't try."}, "molecule": {"formula": "C₇H₆O₂", "smiles": "OC(=O)c1ccccc1", "R": "phenyl"}, "equation": "R–COOH → RCOO* + ½ H₂", "notation": "* marks what is on the face, and a negative energy is downhill from the clean face and the gas. A tilt is from the face's normal, and the thickness runs from the clean face's highest atom to each molecule's highest, both other than H, and is averaged over the cell's molecules. The change of work function is that of the vacuum level over the face, against that under the slab.", "layers": [{"molecules_per_nm²": 3.64, "area_per_molecule_Å²": 27.5, "molecules_in_the_cell": 2, "k_points": "5×7", "energy_of_the_equation_per_molecule_eV": {"rev-vdW-DF2": -2.86, "r²SCAN+rVV10": -3.15, "optB88-vdW": -3.04, "BEEF-vdW": -2.55}, "energy_per_area_in_rev-vdW-DF2_eV_per_nm²": -10.4, "change_of_work_function_eV": {"rev-vdW-DF2": -1.02, "r²SCAN+rVV10": -0.9, "optB88-vdW": -0.99, "BEEF-vdW": -0.9}, "work_function_of_the_clean_slab_eV": {"rev-vdW-DF2": 4.01, "r²SCAN+rVV10": 3.65, "optB88-vdW": 4.02, "BEEF-vdW": 3.97}, "tilt_of_each_tail_degrees": [4, 8], "thickness_Å": 6.6, "each_molecule's_bonds_to_the_face_Å": ["O–W 2.12, O–W 2.14", "O–W 2.13, O–W 2.14"], "packings_relaxed_with_the_potential": 239, "DFT's_other_packings_above_it_eV_per_molecule": [0.05, 0.1]}], "structure_of_one_layer": {"molecules_per_nm²": 3.64, "cell_Å": [[-3.026, 9.077, 0.0], [-6.051, 0.0, 0.0], [0.0, 0.0, 30.0]], "atoms_Å": ["W -6.05 3.03 1.00 held", "N -1.51 1.51 1.14 held", "W 0.00 0.00 1.29 held", "W -4.54 1.51 2.96 held", "N -3.03 0.00 3.10 held", "W -7.56 7.56 3.25 held", "W -6.07 -0.04 5.08", "W -3.04 6.08 5.16", "W -7.45 7.57 7.02", "W -4.67 7.57 7.00", "N -3.03 2.91 7.17", "N -3.04 6.23 7.26", "W -3.03 -0.00 1.00 held", "N -7.56 7.56 1.14 held", "W -6.05 6.05 1.29 held", "W -4.54 7.56 2.96 held", "N -3.03 6.05 3.10 held", "W -4.54 4.54 3.25 held", "W -6.07 6.04 5.10", "W -6.07 3.09 5.17", "W -4.41 4.55 7.05", "W -7.70 4.56 7.04", "N -6.06 -0.14 7.14", "N -6.06 3.17 7.26", "W -3.03 6.05 1.00 held", "N -4.54 4.54 1.14 held", "W -3.03 3.03 1.29 held", "W -1.51 4.54 2.96 held", "N -6.05 3.03 3.10 held", "W -1.51 1.51 3.25 held", "W -3.04 3.00 5.10", "W -3.06 0.07 5.16", "W -1.39 1.52 7.04", "W -4.68 1.52 7.03", "N -6.06 5.97 7.22", "N -6.06 9.17 7.29", "O -4.17 4.54 9.16", "C -3.03 4.60 9.75", "O -1.89 4.59 9.16", "C -3.03 4.71 11.23", "C -4.16 4.32 11.96", "C -4.15 4.41 13.35", "C -3.03 4.92 14.01", "C -1.91 5.33 13.28", "C -1.90 5.20 11.90", "H -5.03 3.93 11.43", "H -5.02 4.07 13.92", "H -3.03 5.01 15.10", "H -1.04 5.74 13.80", "H -1.03 5.50 11.31", "O -4.92 1.41 9.15", "C -6.06 1.38 9.74", "O -7.20 1.45 9.15", "C -6.06 1.21 11.21", "C -4.92 0.67 11.85", "C -4.93 0.47 13.23", "C -6.05 0.84 13.98", "C -7.17 1.39 13.35", "C -7.18 1.56 11.97", "H -4.05 0.40 11.24", "H -4.06 0.03 13.72", "H -6.05 0.69 15.06", "H -8.04 1.70 13.94", "H -8.06 1.97 11.46"]}, "run_times": ["rev-vdW-DF2 relaxation of a molecule in VASP, with the learned potential PET-MAD-S choosing the steps (15 atoms): 346 s on 32 vCPUs (AMD EPYC).", "single points of a molecule in VASP, in rev-vdW-DF2, optB88-vdW, BEEF-vdW (15 atoms): 244 s on 32 vCPUs (AMD EPYC).", "single points of a molecule in VASP, in r²SCAN+rVV10 (15 atoms): 182 s on 32 vCPUs (AMD EPYC).", "rev-vdW-DF2 relaxation of a molecule in VASP, with the learned potential PET-MAD-S choosing the steps (2 atoms): 160 s on 8 vCPUs (AMD EPYC).", "single points of a molecule in VASP, in rev-vdW-DF2, optB88-vdW, BEEF-vdW (2 atoms): 206 s on 8 vCPUs (AMD EPYC).", "single points of a molecule in VASP, in r²SCAN+rVV10 (2 atoms): 183 s on 8 vCPUs (AMD EPYC).", "search over packings with the learned potential PET-MAD-S and D3, 7 runs (56 to 64 atoms): 395 to 998 s each on 32 vCPUs (AMD EPYC, Intel Xeon).", "rev-vdW-DF2 relaxation in VASP, with the learned potential PET-MAD-S choosing the steps, 3 runs (64 atoms): 1,282 to 1,619 s each on 32 vCPUs (AMD EPYC, Intel Xeon).", "rev-vdW-DF2 relaxation in VASP, with the learned potential PET-MAD-S choosing the steps, 2 runs (36 atoms): 3,275 to 4,967 s each on 16 vCPUs (AMD EPYC, Intel Xeon).", "single points in VASP, in rev-vdW-DF2, optB88-vdW, BEEF-vdW (64 atoms): 4,743 s on 32 vCPUs (AMD EPYC).", "single points in VASP, in r²SCAN+rVV10, 2 runs (36 to 64 atoms): 2,584 to 3,141 s each on 32 vCPUs (AMD EPYC, Intel Xeon).", "single points in VASP, in rev-vdW-DF2, with spin (64 atoms): 1,001 s on 32 vCPUs (Intel Xeon).", "single points in VASP, in rev-vdW-DF2, optB88-vdW, BEEF-vdW (36 atoms): 1,908 s on 16 vCPUs (Intel Xeon)."]}